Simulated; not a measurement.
{"material": "P6₃/mmc BN(0001) on P-1 HfZrO₄(101) [baddeleyite (-101)]", "family": "junctions of semiconductors and insulators", "design": {"substrate": "HfZrO4", "film": "BN", "fit": 1}, "method": "One abrupt interface between two stoichiometric slabs in vacuum, at 0 K, with the film strained to the substrate. Indices are on the axes of each space group's standard setting. Each crystal was relaxed beforehand in r²SCAN+rVV10 in VASP. The learned potential PET-MAD ranked its faces and endings, and with D3 chose the arrangement, and but for magnetic metals and some other magnets set the film's thinning and inner displacements and each slab's far face, which DFT holds as they are. r²SCAN+rVV10 in our DFT code (PAW, 480 eV, dipole correction) relaxed up to 6 Å on each side of the interface, and the same atoms of each slab alone, for up to three pairs of endings. The values are those of the pair with the highest work of separation less the cost of its two cuts, which is the potential's less what the bare slabs gain in DFT. Band edges are those of the unstrained bulk crystals in HSE06, plus any spin–orbit shift from r²SCAN in VASP, lined up by the atoms' potentials in each slab's middle, and followed to the interface along any field there.", "check_against_measurements": {"summary": "The valence offsets were compared with published measurements on 103 pairs, whatever face was measured, and the conduction offsets on 40, many of them derived from measured gaps. They were 0.91 and 0.93 eV off (root mean square). Half of the valence offsets were within 0.38 eV, but 19 missed by over 1 eV, and the worst by 3.9 eV. Sorted afterwards, those with a face that is said to be made neutral by a partly filled plane, or with a warning of a field, did no better than predicting no change, and those with a gap of over 6 eV were about 1.2 eV off. The work and the dipole are unchecked. About a fifth of the library was added after this comparison: most of its magnets, ordered alloys and semimetals, every crystal of over 24 atoms, and those with Pr, Nd or a noble gas.", "properties": {"valence offset": {"bar": "missed, with a mean error in a change of 0.92 eV, against a bar of 0.35 and 1.76 for predicting no change", "least_change_taken_as_resolved": "0.95 eV"}, "conduction offset": {"bar": "missed, with a mean error in a change of 0.70 eV, against a bar of 0.35 and 1.42 for predicting no change", "least_change_taken_as_resolved": "0.95 eV"}}}, "warnings": ["Under this face, HfZrO₄'s ordered cell has planes with unlike shares of Hf and Zr, where a random alloy's are alike. So its bare levels and the values belong to this ordering and ending, and needn't be the alloy's.", "HfZrO₄ is a small ordered cell, which stands for a crystal whose mixed atoms are usually disordered. Its gap and band edges may differ from a random one's by a few tenths of an eV.", "Nothing tests how far the two crystals would react in time, or whether this interface could be grown. Other faces, endings or oxygen contents can give very different values."], "caution": "Some of these results are doubtful; see the notes after them.", "substrate": {"formula": "HfZrO4", "space_group": "P-1", "lattice_lengths_A": [5.118, 5.194, 5.295], "face": "(101)", "cells_in_the_ending": 1, "outer_planes_before_relaxing": "O, HfO at 0.7 Å, HfO at 1.1 Å, O₂ at 1.9 Å (the cut goes through a plane of O₂, and leaves it partly filled, with O)", "on_the_relaxed_bare_face": "each element's outermost atom lies at a depth of 0.0 Å for O, 0.9 Å for Hf and 2.6 Å for Zr", "hse06_gap_eV": 5.37, "r2scan_rvv10_gap_without_spin_orbit_coupling_eV": 4.29, "spin_orbit_coupling_included": true, "bare_ionisation_energy_eV": 7.59, "bare_electron_affinity_eV": 2.22}, "film": {"formula": "BN", "space_group": "P6_3/mmc", "lattice_lengths_A": [2.502, 2.502, 6.471], "face": "(0001)", "cells_in_the_ending": 1, "outer_planes_before_relaxing": "BN, BN at 3.2 Å", "on_the_relaxed_bare_face": "each element's outermost atom lies at a depth of 0.0 Å for N and 0.0 Å for B", "note": "The lattice lengths are the unstrained crystal's, and the bare levels the strained film's.", "hse06_gap_eV": 5.52, "r2scan_rvv10_gap_without_spin_orbit_coupling_eV": 4.72, "spin_orbit_coupling_included": false, "bare_ionisation_energy_eV": 7.13, "bare_electron_affinity_eV": 1.61}, "fit": "12 cells of BN(0001) on 2 of HfZrO₄(101), with [11-20] along [010], in 70.0 Å² and 264 atoms; the film is strained by +3.8% and +3.6% in the plane and +0.4% along its normal", "values": {"valence_offset_eV": 1.1, "conduction_offset_eV": 1.25, "work_of_separation_J_per_m2": 0.53, "shortest_distance_across_A": 1.52, "interface_dipole_eV": 0.64, "alignment": "staggered (type II), with the lower conduction edge in HfZrO₄ and the higher valence edge in BN"}, "standard_errors": {"work_of_separation_J_per_m2": 0.03, "interface_dipole_eV": 0.06}, "definitions": {"valence_offset_eV": "The film's valence edge less the substrate's.", "conduction_offset_eV": "The film's conduction edge less the substrate's.", "work_of_separation_J_per_m2": "The energy to part the interface into two relaxed slabs, with the film still strained.", "shortest_distance_across_A": "The shortest distance between an atom of the substrate and one of the film.", "interface_dipole_eV": "How far joining raises the film's levels against the substrate's, from where a common vacuum level puts them.", "standard_errors": "Rough allowances for tied endings, a field in a slab, charge in r²SCAN's bands or a semimetal's gap on the k-mesh. They aren't statistical, and leave out the method's own error."}, "search": ["the learned potential PET-MAD, with D3's dispersion, relaxed 32 placings of 2 pairs of endings, and has a work of separation of 0.45 J/m² for this one", "HfZrO₄ ends, before relaxing and in one cell of its face, in O, HfO at 0.7 Å, HfO at 1.1 Å, O₂ at 1.9 Å (the cut goes through a plane of O₂, and leaves it partly filled, with O)", "BN ends, before relaxing and in one cell of its face, in BN, BN at 3.2 Å", "HfZrO₄'s indices are on its ordered cell's axes, and its (101) is the (-101) face of its parent baddeleyite"], "other_endings": ["in the same DFT with HfZrO₄ ending in O, ZrO at 0.7 Å, ZrO at 1.1 Å, O₂ at 1.9 Å (the cut goes through a plane of O₂, and leaves it partly filled, with O), which ranks 0.05 J/m² behind: valence offset +1.10 eV, conduction offset +1.25 eV, dipole +0.76 eV and work of separation 0.48 J/m², with a bare ionisation energy of 7.47 eV for HfZrO₄ and B–O nearest across (its joined cell's furthest atom, of O, moved 0.88 Å)", "another pair of endings ties with the first, in this ranking or in the potential's alone, so its values could have come first"], "bonding": "shortest distance across 1.52 Å (B–O, the film's atom first); contacts within 1.17 times their covalent radii and 0.7 Å of both atoms' shortest: B–O 2.9 per nm² at 1.52–1.53 Å, N–Hf 2.9 per nm² at 2.49–2.53 Å, B–Hf 2.9 per nm² at 2.71–2.97 Å", "structure": {"cell_A": [[5.194, 0.0, 0.0], [0.002, 13.476, 0.0], [0.0, 0.0, 51.84]], "symbols": "O Zr O O Zr O O Hf O O Hf O O Zr O O Zr O O Hf O O Hf O O Zr O O Zr O O Hf O O Hf O O Zr O O Zr O O Hf O O Hf O O Zr O O Zr O O Hf O O Hf O O Zr O O Zr O O Hf O O Hf O O Zr O O Zr O O Hf O O Hf O O Zr O O Zr O O Hf O O Hf O O Zr O O Zr O O Hf O O Hf O O Zr O O Zr O O Hf O O Hf O B N B N B N B N B N B N B N B N B N B N B N B N B N B N B N B N B N B N B N B N B N B N B N B N B N B N B N B N B N B N B N B N B N B N B N B N B N B N B N B N B N B N B N B N B N B N B N B N B N B N B N B N B N B N B N B N B N B N B N B N B N B N B N B N B N B N B N B N B N B N B N B N", "substrate_atoms": 120, "positions_from_the_learned_potential_A": [[4.85, 0.86, 6.59], [5.08, 5.8, 7.53], [4.02, 3.84, 7.51], [1.3, 4.19, 7.72], [0.15, 2.32, 7.91], [1.01, 0.34, 8.57], [3.56, 6.02, 8.76], [2.81, 4.04, 9.21], [3.92, 2.04, 9.42], [1.41, 2.52, 9.74], [2.45, 0.57, 9.96], [1.79, 5.34, 10.48], [4.36, 4.21, 10.68], [5.02, 2.32, 11.34], [3.99, 0.32, 11.49], [1.32, 0.79, 11.74], [0.27, 5.52, 11.84], [0.92, 3.59, 12.52], [3.5, 2.49, 12.71], [2.85, 0.53, 13.32], [3.89, 5.29, 13.47], [1.4, 5.77, 13.72], [2.43, 3.79, 13.87], [1.78, 1.84, 14.48], [4.37, 0.73, 14.67], [5.01, 5.52, 15.32], [3.96, 3.54, 15.46], [1.31, 4.02, 15.7], [0.26, 2.03, 15.84], [0.9, 0.09, 16.49], [3.49, 5.72, 16.68], [2.84, 3.77, 17.29], [3.88, 1.78, 17.44], [1.38, 2.27, 17.69], [2.42, 0.28, 17.84], [1.77, 5.07, 18.45], [4.35, 3.96, 18.64], [5.0, 2.02, 19.29], [3.95, 0.03, 19.43], [1.3, 0.51, 19.67], [0.25, 5.27, 19.81], [0.89, 3.32, 20.45], [3.48, 2.21, 20.64], [2.81, 0.27, 21.26], [3.87, 5.02, 21.39], [1.38, 5.5, 21.66], [2.41, 3.51, 21.77], [1.72, 1.59, 22.41], [4.26, 0.42, 22.72], [5.02, 5.27, 23.2], [3.98, 3.29, 23.36], [1.31, 3.75, 23.67], [0.21, 1.76, 23.86], [0.86, 6.49, 24.53], [3.41, 5.51, 24.4], [2.77, 3.4, 25.09], [3.82, 1.61, 25.36], [1.38, 2.01, 25.59], [2.38, 0.07, 25.73], [2.59, 4.84, 26.54], [4.85, 7.59, 6.59], [5.08, 12.54, 7.53], [4.02, 10.57, 7.51], [1.3, 10.93, 7.72], [0.15, 9.06, 7.91], [1.02, 7.08, 8.57], [3.56, 12.76, 8.76], [2.81, 10.78, 9.21], [3.92, 8.78, 9.42], [1.41, 9.25, 9.74], [2.45, 7.31, 9.96], [1.79, 12.08, 10.48], [4.36, 10.95, 10.68], [5.03, 9.06, 11.34], [3.99, 7.06, 11.49], [1.32, 7.52, 11.74], [0.27, 12.26, 11.84], [0.92, 10.33, 12.52], [3.5, 9.22, 12.71], [2.85, 7.27, 13.32], [3.89, 12.03, 13.47], [1.4, 12.51, 13.72], [2.43, 10.53, 13.87], [1.78, 8.58, 14.48], [4.37, 7.47, 14.67], [5.01, 12.26, 15.32], [3.96, 10.28, 15.46], [1.31, 10.75, 15.7], [0.26, 8.77, 15.84], [0.9, 6.83, 16.49], [3.49, 12.46, 16.68], [2.84, 10.5, 17.29], [3.88, 8.52, 17.44], [1.38, 9.01, 17.69], [2.42, 7.02, 17.84], [1.77, 11.81, 18.45], [4.36, 10.7, 18.64], [5.0, 8.75, 19.29], [3.95, 6.77, 19.43], [1.3, 7.25, 19.67], [0.25, 12.01, 19.81], [0.89, 10.06, 20.45], [3.48, 8.95, 20.64], [2.84, 7.01, 21.26], [3.86, 11.76, 21.43], [1.35, 12.24, 21.68], [2.4, 10.23, 21.79], [1.8, 8.31, 22.49], [4.42, 7.22, 22.58], [4.97, 12.0, 23.27], [3.95, 10.06, 23.42], [1.32, 10.5, 23.69], [0.21, 8.49, 23.89], [1.01, 13.29, 24.35], [3.67, 12.15, 24.89], [2.71, 10.18, 25.17], [3.83, 8.35, 25.36], [1.4, 8.69, 25.59], [2.5, 6.8, 25.65], [1.76, 11.61, 26.41], [0.15, 6.55, 45.25], [4.04, 7.29, 45.25], [4.03, 7.29, 41.84], [0.14, 6.54, 41.84], [0.14, 6.54, 38.42], [4.03, 7.29, 38.42], [4.03, 7.29, 35.18], [0.14, 6.54, 35.18], [0.16, 6.55, 31.78], [4.05, 7.3, 31.78], [4.09, 7.35, 28.37], [0.18, 6.58, 28.39], [1.45, 4.3, 45.25], [0.15, 5.05, 45.25], [0.14, 5.05, 41.84], [1.43, 4.3, 41.84], [1.43, 4.3, 38.42], [0.14, 5.05, 38.42], [0.14, 5.05, 35.18], [1.43, 4.3, 35.18], [1.45, 4.3, 31.77], [0.15, 5.05, 31.78], [0.17, 5.05, 28.47], [1.44, 4.31, 28.57], [2.74, 6.55, 45.25], [1.45, 7.29, 45.25], [1.44, 7.29, 41.84], [2.73, 6.54, 41.84], [2.73, 6.54, 38.42], [1.44, 7.29, 38.42], [1.44, 7.29, 35.18], [2.73, 6.54, 35.18], [2.75, 6.54, 31.78], [1.45, 7.3, 31.77], [1.47, 7.36, 28.41], [2.77, 6.64, 28.14], [4.04, 4.3, 45.25], [2.74, 5.05, 45.25], [2.73, 5.05, 41.84], [4.03, 4.3, 41.84], [4.03, 4.3, 38.42], [2.73, 5.05, 38.42], [2.73, 5.05, 35.18], [4.03, 4.3, 35.18], [4.05, 4.3, 31.77], [2.75, 5.05, 31.78], [2.74, 5.0, 28.03], [4.09, 4.31, 28.45], [0.15, 2.05, 45.25], [4.04, 2.8, 45.25], [4.03, 2.8, 41.84], [0.14, 2.05, 41.84], [0.14, 2.05, 38.42], [4.03, 2.8, 38.42], [4.03, 2.8, 35.18], [0.14, 2.05, 35.18], [0.15, 2.06, 31.77], [4.05, 2.8, 31.78], [4.09, 2.85, 28.51], [0.18, 2.08, 28.5], [1.45, 13.28, 45.25], [0.15, 0.56, 45.25], [0.14, 0.56, 41.84], [1.44, 13.28, 41.84], [1.44, 13.28, 38.42], [0.14, 0.56, 38.42], [0.14, 0.56, 35.18], [1.44, 13.28, 35.18], [1.45, 13.28, 31.77], [0.15, 0.56, 31.77], [0.2, 0.62, 28.3], [1.52, 13.38, 28.1], [2.74, 2.05, 45.25], [1.45, 2.8, 45.25], [1.43, 2.8, 41.84], [2.73, 2.05, 41.84], [2.73, 2.05, 38.42], [1.43, 2.8, 38.42], [1.43, 2.8, 35.18], [2.73, 2.05, 35.18], [2.75, 2.06, 31.77], [1.45, 2.8, 31.78], [1.46, 2.85, 28.53], [2.79, 2.1, 28.5], [4.04, 13.28, 45.25], [2.74, 0.56, 45.25], [2.73, 0.56, 41.84], [4.03, 13.28, 41.84], [4.03, 13.28, 38.42], [2.73, 0.56, 38.42], [2.73, 0.56, 35.18], [4.03, 13.28, 35.18], [4.05, 13.28, 31.77], [2.75, 0.56, 31.77], [2.8, 0.62, 28.38], [4.09, 13.32, 28.28], [0.15, 11.04, 45.25], [4.04, 11.79, 45.25], [4.03, 11.79, 41.84], [0.14, 11.04, 41.84], [0.14, 11.04, 38.42], [4.03, 11.79, 38.42], [4.03, 11.79, 35.18], [0.14, 11.04, 35.18], [0.16, 11.04, 31.77], [4.05, 11.79, 31.77], [4.12, 11.78, 28.37], [0.19, 11.05, 28.32], [1.45, 8.79, 45.25], [0.15, 9.54, 45.25], [0.14, 9.54, 41.84], [1.43, 8.79, 41.84], [1.44, 8.79, 38.42], [0.14, 9.54, 38.42], [0.14, 9.54, 35.18], [1.44, 8.79, 35.18], [1.45, 8.79, 31.77], [0.15, 9.54, 31.77], [0.2, 9.59, 28.45], [1.49, 8.84, 28.51], [2.75, 11.04, 45.25], [1.45, 11.79, 45.25], [1.44, 11.79, 41.84], [2.73, 11.04, 41.84], [2.73, 11.04, 38.42], [1.44, 11.79, 38.42], [1.44, 11.79, 35.18], [2.73, 11.04, 35.18], [2.75, 11.04, 31.76], [1.45, 11.79, 31.77], [1.54, 11.74, 27.9], [2.85, 11.04, 28.47], [4.04, 8.79, 45.25], [2.74, 9.54, 45.25], [2.73, 9.54, 41.84], [4.03, 8.79, 41.84], [4.03, 8.79, 38.42], [2.73, 9.54, 38.42], [2.73, 9.54, 35.18], [4.03, 8.79, 35.18], [4.05, 8.79, 31.77], [2.75, 9.54, 31.77], [2.81, 9.58, 28.52], [4.1, 8.82, 28.49]], "relaxed_positions_A": [[4.85, 0.86, 6.59], [5.08, 5.8, 7.53], [4.02, 3.84, 7.51], [1.3, 4.19, 7.72], [0.15, 2.32, 7.91], [1.01, 0.34, 8.57], [3.56, 6.02, 8.76], [2.81, 4.04, 9.21], [3.92, 2.04, 9.42], [1.41, 2.52, 9.74], [2.45, 0.57, 9.96], [1.79, 5.34, 10.48], [4.36, 4.21, 10.68], [5.02, 2.32, 11.34], [3.99, 0.32, 11.49], [1.32, 0.79, 11.74], [0.27, 5.52, 11.84], [0.92, 3.59, 12.52], [3.5, 2.49, 12.71], [2.85, 0.53, 13.32], [3.89, 5.29, 13.47], [1.4, 5.77, 13.72], [2.43, 3.79, 13.87], [1.78, 1.84, 14.48], [4.37, 0.73, 14.67], [5.01, 5.52, 15.32], [3.96, 3.54, 15.46], [1.31, 4.02, 15.7], [0.26, 2.03, 15.84], [0.9, 0.09, 16.49], [3.49, 5.72, 16.68], [2.84, 3.77, 17.29], [3.88, 1.78, 17.44], [1.38, 2.27, 17.69], [2.42, 0.28, 17.84], [1.77, 5.07, 18.45], [4.35, 3.96, 18.64], [5.0, 2.02, 19.29], [3.95, 0.03, 19.43], [1.3, 0.51, 19.67], [0.25, 5.27, 19.81], [0.89, 3.32, 20.45], [3.48, 2.21, 20.64], [2.81, 0.27, 21.28], [3.87, 5.02, 21.38], [1.38, 5.49, 21.66], [2.41, 3.51, 21.79], [1.73, 1.59, 22.41], [4.27, 0.42, 22.7], [5.01, 5.27, 23.21], [3.98, 3.29, 23.36], [1.3, 3.74, 23.67], [0.21, 1.75, 23.87], [0.84, 6.48, 24.53], [3.39, 5.53, 24.37], [2.77, 3.4, 25.1], [3.82, 1.6, 25.32], [1.38, 2.0, 25.58], [2.37, 0.07, 25.74], [2.6, 4.83, 26.52], [4.85, 7.59, 6.59], [5.08, 12.54, 7.53], [4.02, 10.57, 7.51], [1.3, 10.93, 7.72], [0.15, 9.06, 7.91], [1.02, 7.08, 8.57], [3.56, 12.76, 8.76], [2.81, 10.78, 9.21], [3.92, 8.78, 9.42], [1.41, 9.25, 9.74], [2.45, 7.31, 9.96], [1.79, 12.08, 10.48], [4.36, 10.95, 10.68], [5.03, 9.06, 11.34], [3.99, 7.06, 11.49], [1.32, 7.52, 11.74], [0.27, 12.26, 11.84], [0.92, 10.33, 12.52], [3.5, 9.22, 12.71], [2.85, 7.27, 13.32], [3.89, 12.03, 13.47], [1.4, 12.51, 13.72], [2.43, 10.53, 13.87], [1.78, 8.58, 14.48], [4.37, 7.47, 14.67], [5.01, 12.26, 15.32], [3.96, 10.28, 15.46], [1.31, 10.75, 15.7], [0.26, 8.77, 15.84], [0.9, 6.83, 16.49], [3.49, 12.46, 16.68], [2.84, 10.5, 17.29], [3.88, 8.52, 17.44], [1.38, 9.01, 17.69], [2.42, 7.02, 17.84], [1.77, 11.81, 18.45], [4.36, 10.7, 18.64], [5.0, 8.75, 19.29], [3.95, 6.77, 19.43], [1.3, 7.25, 19.67], [0.25, 12.01, 19.81], [0.89, 10.06, 20.45], [3.48, 8.95, 20.64], [2.84, 7.01, 21.28], [3.86, 11.75, 21.42], [1.36, 12.23, 21.67], [2.41, 10.23, 21.8], [1.81, 8.3, 22.49], [4.44, 7.22, 22.56], [4.97, 12.0, 23.28], [3.94, 10.06, 23.42], [1.31, 10.49, 23.69], [0.2, 8.49, 23.9], [1.02, 13.29, 24.33], [3.65, 12.17, 24.86], [2.7, 10.2, 25.19], [3.83, 8.33, 25.34], [1.41, 8.69, 25.57], [2.49, 6.8, 25.66], [1.71, 11.61, 26.36], [0.18, 6.53, 44.98], [4.08, 7.28, 44.98], [4.06, 7.28, 41.56], [0.17, 6.53, 41.56], [0.17, 6.53, 38.15], [4.06, 7.28, 38.15], [4.06, 7.28, 34.9], [0.17, 6.53, 34.9], [0.17, 6.53, 31.65], [4.07, 7.28, 31.64], [4.11, 7.31, 28.37], [0.2, 6.54, 28.37], [1.48, 4.29, 44.98], [0.18, 5.04, 44.98], [0.17, 5.04, 41.56], [1.47, 4.29, 41.56], [1.47, 4.29, 38.15], [0.17, 5.04, 38.15], [0.17, 5.04, 34.9], [1.47, 4.29, 34.9], [1.47, 4.29, 31.65], [0.17, 5.03, 31.66], [0.18, 5.01, 28.45], [1.45, 4.27, 28.54], [2.78, 6.53, 44.98], [1.48, 7.28, 44.98], [1.47, 7.28, 41.56], [2.77, 6.53, 41.56], [2.77, 6.53, 38.15], [1.47, 7.28, 38.15], [1.47, 7.28, 34.9], [2.77, 6.53, 34.9], [2.77, 6.53, 31.65], [1.47, 7.28, 31.64], [1.48, 7.32, 28.41], [2.79, 6.61, 28.16], [4.08, 4.29, 44.98], [2.78, 5.04, 44.98], [2.77, 5.04, 41.56], [4.06, 4.29, 41.56], [4.06, 4.29, 38.15], [2.77, 5.04, 38.15], [2.77, 5.04, 34.9], [4.06, 4.29, 34.9], [4.06, 4.29, 31.66], [2.77, 5.03, 31.66], [2.75, 4.97, 28.03], [4.1, 4.28, 28.42], [0.18, 2.04, 44.98], [4.08, 2.79, 44.98], [4.06, 2.79, 41.56], [0.17, 2.04, 41.56], [0.17, 2.04, 38.15], [4.06, 2.79, 38.15], [4.06, 2.79, 34.9], [0.17, 2.04, 34.9], [0.17, 2.04, 31.66], [4.07, 2.79, 31.66], [4.11, 2.81, 28.48], [0.2, 2.04, 28.47], [1.48, 13.27, 44.98], [0.18, 0.55, 44.98], [0.17, 0.54, 41.56], [1.47, 13.27, 41.56], [1.47, 13.27, 38.15], [0.17, 0.54, 38.15], [0.17, 0.54, 34.9], [1.47, 13.27, 34.9], [1.47, 13.27, 31.64], [0.17, 0.54, 31.64], [0.21, 0.58, 28.27], [1.53, 13.34, 28.08], [2.78, 2.04, 44.98], [1.48, 2.79, 44.98], [1.47, 2.79, 41.56], [2.77, 2.04, 41.56], [2.77, 2.04, 38.15], [1.47, 2.79, 38.15], [1.47, 2.79, 34.9], [2.77, 2.04, 34.9], [2.77, 2.04, 31.66], [1.47, 2.79, 31.66], [1.48, 2.81, 28.51], [2.8, 2.06, 28.45], [4.08, 13.27, 44.98], [2.78, 0.55, 44.98], [2.77, 0.54, 41.56], [4.07, 13.27, 41.56], [4.07, 13.27, 38.15], [2.77, 0.54, 38.15], [2.77, 0.54, 34.9], [4.07, 13.27, 34.9], [4.07, 13.27, 31.64], [2.77, 0.54, 31.64], [2.81, 0.58, 28.37], [4.1, 13.28, 28.23], [0.18, 11.03, 44.98], [4.08, 11.78, 44.98], [4.07, 11.77, 41.56], [0.17, 11.03, 41.56], [0.17, 11.03, 38.15], [4.07, 11.77, 38.15], [4.07, 11.77, 34.9], [0.17, 11.03, 34.9], [0.18, 11.02, 31.63], [4.07, 11.77, 31.63], [4.13, 11.74, 28.32], [0.21, 11.02, 28.3], [1.48, 8.78, 44.98], [0.18, 9.53, 44.98], [0.17, 9.53, 41.56], [1.47, 8.78, 41.56], [1.47, 8.78, 38.15], [0.17, 9.53, 38.15], [0.17, 9.53, 34.9], [1.47, 8.78, 34.9], [1.47, 8.78, 31.64], [0.17, 9.53, 31.64], [0.21, 9.55, 28.45], [1.5, 8.8, 28.49], [2.78, 11.03, 44.98], [1.48, 11.78, 44.98], [1.47, 11.77, 41.56], [2.77, 11.03, 41.56], [2.77, 11.03, 38.15], [1.47, 11.77, 38.15], [1.47, 11.77, 34.9], [2.77, 11.03, 34.9], [2.77, 11.02, 31.63], [1.47, 11.77, 31.64], [1.54, 11.7, 27.87], [2.86, 11.0, 28.38], [4.08, 8.78, 44.98], [2.78, 9.53, 44.98], [2.77, 9.53, 41.56], [4.06, 8.78, 41.56], [4.07, 8.78, 38.15], [2.77, 9.53, 38.15], [2.77, 9.53, 34.9], [4.07, 8.78, 34.9], [4.07, 8.78, 31.64], [2.77, 9.52, 31.64], [2.82, 9.53, 28.49], [4.11, 8.79, 28.49]], "largest_force_eV_per_A": 0.145}, "notes_on_the_results": {"warnings": ["HfZrO₄'s bare levels, and so the dipole, are those of its partly filled plane, and may be far from a real surface's. So may the line-up, where the crystals hardly bond.", "In the slab of BN, the elements' potentials have shifted from the bulk's by amounts that differ by 0.35 eV, and their mean places its edges."]}, "run_times": ["structure search with the learned potential PET-MAD and D3 (264 atoms): 803 s on 16 vCPUs (Intel Xeon).", "r²SCAN+rVV10 potentials and edges of a bulk crystal in our DFT code, 2 runs (4 to 12 atoms): 3 to 6 s each on 16 vCPUs (AMD EPYC).", "HSE06 band edges of a bulk crystal in our DFT code, 2 runs (4 to 12 atoms): 4 to 9 s each on 16 vCPUs (AMD EPYC).", "r²SCAN+rVV10 relaxation of a slab in our DFT code, 5 runs (120 to 264 atoms): 48 to 1,469 s each on 16 vCPUs (AMD EPYC).", "r²SCAN+rVV10 single point of a slab in our DFT code, 5 runs (120 to 264 atoms): 35 to 231 s each on 16 vCPUs (AMD EPYC)."]}